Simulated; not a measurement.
{"series": "Thermal ALD on ZrSi₂(021) with SiH4", "what_changes": "the metal's precursor", "about": "These values are gathered from the members' own records, and the series may have further members that aren't given here. A pair of members is compared in the methods that have both. The methods disagree on it if two put it in opposite orders, each by more than any stated margin, and it's otherwise too close to tell if one is within that margin. Signs are counted likewise. A percentage is null where the mean size is within the margin. Agreement between methods doesn't show that they're right.", "quantities": [{"quantity": "the lowest temperature at which the film grows, limited or not, in K", "methods_and_checks": ["Our own mean-field simulations of thermal ALD on one face of the film, every 25 °C from 50 to 650 °C, with rate constants from plane-wave DFT: rev-vdW-DF2's structures and vibrations, and each functional's single points. The model has only the film's own surface and buries free carbon only where a quantity says so, so it can miss the decomposition that ends a real window. It assumes that by-products never return, so that an uphill cycle can run, that a dose of Si or B limits itself, and that just one layer of a compound film can react in a cycle, and mixes freely. It also assumes that H and a co-reactant's own species don't crowd the precursor's, though in DFT's layers they do. Many windows rest on that, so a note gives rev-vdW-DF2's value with shared crowding where it differs. Each cycle has its own list of steps, whose choice can change a carbon-bearing precursor's growth hundreds of times, and decide whether there is any. A full layer can jam, since a step's products need their whole size in it, which can give a false lack of growth. Growth can be very sensitive to those sizes: making one residue 7% smaller cut one cycle's a hundredfold, and giving fragments that differ only in H their own sizes, in place of one, moved some onsets by over 200 K, in several functionals alike. Growth counts as the film's where it's near its composition, the precursor doesn't go on depositing with its residues, and no one foreign solid stays favoured, with over one atom a nm² of its foreign elements on the face, through all the doses (in unlimited growth, the precursor's) of the last cycle, or of most of the last ones where they swing. One usually is after some dose, so a real film may be impure. Growth doesn't count as self-limited where a longer dose of the precursor, or of a co-reactant with Al or Zn, was found to raise the deposit steeply, to several layers. All four functionals put every checked deposition from a halide, a carbonyl or RuO4 too far uphill, by about half of its enthalpy's mean size, so a lack of growth, or etching, may be false even where they agree. This model missed our pass mark against published processes (70% of each outcome right, and temperatures within 50 K, better than guessing their median and 75% in order). So did an earlier version, whose cases guided its changes. It ran at its own doses, on flat faces, and is fitted to no case, but wasn't built blind to any. Growth counted, self-limited or not, at any temperature that the paper tried, unless one foreign solid stayed favoured. The figures are rev-vdW-DF2's. Its new cases are too few for a pass. Of 6 processes that grew the metal, it grew it in 3, but all of those are just old cases with one more dose. In 6 that grew an oxide or a nitride, it grew no metal, but nothing else either. For 7 precursors, its temperatures of decomposition were a mean 219 K from the published ones (42% of the absolute temperature; +162 K with its sign), or 120 K (23%; +40 K) if their carbon can become graphite, against 85 K for guessing their median. Many of the published ones are only upper bounds, and one is disputed. On the old cases, which are no test of the changes, it grew the metal in 19 of the 24 that did (RPBE in 4, and rev-vdW-DF2 in 2 if every adsorbate crowds every other), and wrongly in 3 of the 11 that didn't. It was off by 78 K (16%; +58 K) in 18 lowest reported temperatures of growth, against 47 K for guessing, and by 267 K (50%; +255 K) in 8 of decomposition, or 126 K (24%; +37 K) with graphite, against 86 K. Temperatures outside 50 to 650 °C count as those ends, and without graphite 9 of the 15 precursors didn't decompose below 650 °C. Most of the processes that grew the metal burn the ligands of Ru, Rh or Ir, and none confirms the model's growth from a chloride, or of a silicide or an aluminide. The model also missed our pass mark on published processes for Co, Cu, Ni, Pt, W and four nitrides, with no silicide or aluminide among them. They were listed beforehand, but the model was then changed after runs on closely related cycles, and a few weren't calculated. In rev-vdW-DF2 it grew the metal in 13 of 15 that did (7 if every adsorbate crowds every other, and 4 in RPBE), though two of those were only a Cu precursor's own decomposition. The count stayed at 13 until more of nitrogen's steps were added, which made it 14, but that came after these results had been seen, so the gain is no test. It grew the metal in just 2 of 12 more that had been set aside as poorer tests. It grew a conducting nitride in 2 of 10 that did, and only from 450 °C. Of 28 that gave an oxide, another nitride or nothing, it wrongly grew the conductor in 11 (4 with that crowding), and nothing in 14. With O₂ or O₃ as the only co-reactant, all 12 processes of Co, Cu, Ni and W really gave oxides, but it gave the metal in 7. It was off by a mean 122 K (23% of the absolute temperature; +89 K with its sign) in 11 lowest reported temperatures of growth, most of all on the nitrides, against 79 K for guessing their median. In 11 temperatures of decomposition, many only bounds and none on Cu or Ni, it was off by 264 K (51%; +264 K), or 135 K (26%; +84 K) with graphite, against 66 K. Those figures count as 650 °C the 2 that didn't grow below that, and the 7 that didn't decompose (1 with graphite)."], "members": [{"member": "Zr(CH3)2Cp2", "note": "None up to 923 K in rev-vdW-DF2, r²SCAN+rVV10, optB88-vdW and RPBE. The precursor's carbon has no sink in the model's main runs, so any that stays shuts the face, and limits the growth by assumption. A lack of deposition by the precursor alone, or a window's upper end, is therefore no sign that it's stable. In the other limit, if its carbon can also become graphite with no barrier, which may be too easy, the precursor alone first goes on depositing at 500 °C in rev-vdW-DF2."}, {"member": "Zr(CH3O)(MeCp)2(CH3)", "note": "None up to 923 K in rev-vdW-DF2, r²SCAN+rVV10, optB88-vdW and RPBE. The precursor's carbon has no sink in the model's main runs, so any that stays shuts the face, and limits the growth by assumption. A lack of deposition by the precursor alone, or a window's upper end, is therefore no sign that it's stable. In the other limit, if its carbon can also become graphite with no barrier, which may be too easy, the precursor alone first goes on depositing at 500 °C in rev-vdW-DF2."}, {"member": "Zr(N(CH3)2)3Cp", "note": "None up to 923 K in rev-vdW-DF2, r²SCAN+rVV10, optB88-vdW and RPBE. The precursor's carbon has no sink in the model's main runs, so any that stays shuts the face, and limits the growth by assumption. A lack of deposition by the precursor alone, or a window's upper end, is therefore no sign that it's stable. In the other limit, if its carbon can also become graphite with no barrier, which may be too easy, the precursor alone still stops up to 650 °C in rev-vdW-DF2. Other residues, or fragments that don't reach bare C, can still shut the face, so that is no sign of stability either."}, {"member": "Zr(N(CH3)2)4", "note": "None up to 923 K in rev-vdW-DF2, r²SCAN+rVV10, optB88-vdW and RPBE. The cycles already deposit from 448 K in rev-vdW-DF2 (solid Si3N4), 473 K in r²SCAN+rVV10 (solid Si3N4) and 473 K in optB88-vdW (solid SiC), and only the favouring of that solid keeps this from counting. How much of it would form wasn't calculated. Any metal from the precursor by itself grows at this compound face's rates, though it would soon cover the face, so such growth may be false. The precursor's carbon has no sink in the model's main runs, so any that stays shuts the face, and limits the growth by assumption. A lack of deposition by the precursor alone, or a window's upper end, is therefore no sign that it's stable. In the other limit, if its carbon can also become graphite with no barrier, which may be too easy, the precursor alone first goes on depositing at 225 °C in rev-vdW-DF2. Growth counts as self-limited at 325 to 375 °C in rev-vdW-DF2; 375 to 425 and 475 to 525 °C in r²SCAN+rVV10, though it's unlimited at a lower temperature. Only thresholds tell the two apart, so it may still rise in step with the dose. Near or below the simulated amounts of N*, DFT's layers rebuild the face or react, so their saturation is unsure, and a real face may go on reacting."}, {"member": "ZrBr4", "note": "None up to 923 K in RPBE. With shared crowding, 748 K. ", "rev-vdW-DF2": 648.0, "r²SCAN+rVV10": 723.0, "optB88-vdW": 648.0}, {"member": "ZrCl4", "note": "None up to 923 K in RPBE. With shared crowding, 773 K. Whether the film grows up to 400 °C in rev-vdW-DF2 is reversed if a metal atom can join or leave the film with one halogen, as at a kink.", "rev-vdW-DF2": 698.0, "r²SCAN+rVV10": 798.0, "optB88-vdW": 673.0}, {"member": "ZrCp2Cl2", "note": "None up to 923 K in rev-vdW-DF2, r²SCAN+rVV10, optB88-vdW and RPBE. The precursor's carbon has no sink in the model's main runs, so any that stays shuts the face, and limits the growth by assumption. A lack of deposition by the precursor alone, or a window's upper end, is therefore no sign that it's stable. In the other limit, if its carbon can also become graphite with no barrier, which may be too easy, the precursor alone first goes on depositing at 400 °C in rev-vdW-DF2."}, {"member": "ZrCpCl3", "note": "None up to 923 K in rev-vdW-DF2, r²SCAN+rVV10, optB88-vdW and RPBE. The precursor's carbon has no sink in the model's main runs, so any that stays shuts the face, and limits the growth by assumption. A lack of deposition by the precursor alone, or a window's upper end, is therefore no sign that it's stable. In the other limit, if its carbon can also become graphite with no barrier, which may be too easy, the precursor alone first goes on depositing at 450 °C in rev-vdW-DF2."}, {"member": "ZrF4", "note": "None up to 923 K in RPBE. With shared crowding, 773 K. In rev-vdW-DF2 ZrF4's dose is over 10,000 times its vapour pressure at 50 to 225 °C, so it would probably just condense there. The model doesn't let it, so any growth there may be false.", "rev-vdW-DF2": 598.0, "r²SCAN+rVV10": 623.0, "optB88-vdW": 598.0}, {"member": "ZrI4", "note": "None up to 923 K in RPBE. With shared crowding, 673 K. ", "rev-vdW-DF2": 573.0, "r²SCAN+rVV10": 698.0, "optB88-vdW": 573.0}], "agreement": {"all methods": {"on_each_member's_sign": {"agree": 4, "disagree": 0}, "on_each_pair's_order": {"agree": 3, "disagree": 0, "too_close_to_tell": 3}}, "r²SCAN+rVV10 against rev-vdW-DF2": {"on_each_member's_sign": {"agree": 4, "disagree": 0}, "on_each_pair's_order": {"agree": 4, "disagree": 0, "too_close_to_tell": 2}, "mean_difference": 81.2, "mean_absolute_difference_as_percent_of_the_mean_size": 12.9, "mean_absolute_difference_in_changes_between_members_as_percent_of_their_mean_size": 76.5}, "optB88-vdW against rev-vdW-DF2": {"on_each_member's_sign": {"agree": 4, "disagree": 0}, "on_each_pair's_order": {"agree": 4, "disagree": 0, "too_close_to_tell": 2}, "mean_difference": -6.25, "mean_absolute_difference_as_percent_of_the_mean_size": 1.0, "mean_absolute_difference_in_changes_between_members_as_percent_of_their_mean_size": 17.6}}}, {"quantity": "the lowest temperature at which one dose of the precursor by itself leaves a C atom a nm² in broken ligands, in K", "methods_and_checks": ["Our own mean-field simulations of thermal ALD on one face of the film, every 25 °C from 50 to 650 °C, with rate constants from plane-wave DFT: rev-vdW-DF2's structures and vibrations, and each functional's single points. The model has only the film's own surface and buries free carbon only where a quantity says so, so it can miss the decomposition that ends a real window. It assumes that by-products never return, so that an uphill cycle can run, that a dose of Si or B limits itself, and that just one layer of a compound film can react in a cycle, and mixes freely. It also assumes that H and a co-reactant's own species don't crowd the precursor's, though in DFT's layers they do. Many windows rest on that, so a note gives rev-vdW-DF2's value with shared crowding where it differs. Each cycle has its own list of steps, whose choice can change a carbon-bearing precursor's growth hundreds of times, and decide whether there is any. A full layer can jam, since a step's products need their whole size in it, which can give a false lack of growth. Growth can be very sensitive to those sizes: making one residue 7% smaller cut one cycle's a hundredfold, and giving fragments that differ only in H their own sizes, in place of one, moved some onsets by over 200 K, in several functionals alike. Growth counts as the film's where it's near its composition, the precursor doesn't go on depositing with its residues, and no one foreign solid stays favoured, with over one atom a nm² of its foreign elements on the face, through all the doses (in unlimited growth, the precursor's) of the last cycle, or of most of the last ones where they swing. One usually is after some dose, so a real film may be impure. Growth doesn't count as self-limited where a longer dose of the precursor, or of a co-reactant with Al or Zn, was found to raise the deposit steeply, to several layers. All four functionals put every checked deposition from a halide, a carbonyl or RuO4 too far uphill, by about half of its enthalpy's mean size, so a lack of growth, or etching, may be false even where they agree. This model missed our pass mark against published processes (70% of each outcome right, and temperatures within 50 K, better than guessing their median and 75% in order). So did an earlier version, whose cases guided its changes. It ran at its own doses, on flat faces, and is fitted to no case, but wasn't built blind to any. Growth counted, self-limited or not, at any temperature that the paper tried, unless one foreign solid stayed favoured. The figures are rev-vdW-DF2's. Its new cases are too few for a pass. Of 6 processes that grew the metal, it grew it in 3, but all of those are just old cases with one more dose. In 6 that grew an oxide or a nitride, it grew no metal, but nothing else either. For 7 precursors, its temperatures of decomposition were a mean 219 K from the published ones (42% of the absolute temperature; +162 K with its sign), or 120 K (23%; +40 K) if their carbon can become graphite, against 85 K for guessing their median. Many of the published ones are only upper bounds, and one is disputed. On the old cases, which are no test of the changes, it grew the metal in 19 of the 24 that did (RPBE in 4, and rev-vdW-DF2 in 2 if every adsorbate crowds every other), and wrongly in 3 of the 11 that didn't. It was off by 78 K (16%; +58 K) in 18 lowest reported temperatures of growth, against 47 K for guessing, and by 267 K (50%; +255 K) in 8 of decomposition, or 126 K (24%; +37 K) with graphite, against 86 K. Temperatures outside 50 to 650 °C count as those ends, and without graphite 9 of the 15 precursors didn't decompose below 650 °C. Most of the processes that grew the metal burn the ligands of Ru, Rh or Ir, and none confirms the model's growth from a chloride, or of a silicide or an aluminide. The model also missed our pass mark on published processes for Co, Cu, Ni, Pt, W and four nitrides, with no silicide or aluminide among them. They were listed beforehand, but the model was then changed after runs on closely related cycles, and a few weren't calculated. In rev-vdW-DF2 it grew the metal in 13 of 15 that did (7 if every adsorbate crowds every other, and 4 in RPBE), though two of those were only a Cu precursor's own decomposition. The count stayed at 13 until more of nitrogen's steps were added, which made it 14, but that came after these results had been seen, so the gain is no test. It grew the metal in just 2 of 12 more that had been set aside as poorer tests. It grew a conducting nitride in 2 of 10 that did, and only from 450 °C. Of 28 that gave an oxide, another nitride or nothing, it wrongly grew the conductor in 11 (4 with that crowding), and nothing in 14. With O₂ or O₃ as the only co-reactant, all 12 processes of Co, Cu, Ni and W really gave oxides, but it gave the metal in 7. It was off by a mean 122 K (23% of the absolute temperature; +89 K with its sign) in 11 lowest reported temperatures of growth, most of all on the nitrides, against 79 K for guessing their median. In 11 temperatures of decomposition, many only bounds and none on Cu or Ni, it was off by 264 K (51%; +264 K), or 135 K (26%; +84 K) with graphite, against 66 K. Those figures count as 650 °C the 2 that didn't grow below that, and the 7 that didn't decompose (1 with graphite)."], "members": [{"member": "Zr(CH3)2Cp2", "note": "None up to 923 K in RPBE. Perhaps lower in rev-vdW-DF2, r²SCAN+rVV10 and optB88-vdW. The precursor's carbon has no sink in the model's main runs, so any that stays shuts the face, and limits the growth by assumption. A lack of deposition by the precursor alone, or a window's upper end, is therefore no sign that it's stable. In the other limit, if its carbon can also become graphite with no barrier, which may be too easy, the precursor alone first goes on depositing at 500 °C in rev-vdW-DF2.", "rev-vdW-DF2": 323.0, "r²SCAN+rVV10": 323.0, "optB88-vdW": 323.0}, {"member": "Zr(CH3O)(MeCp)2(CH3)", "note": "None up to 923 K in RPBE. Perhaps lower in rev-vdW-DF2, r²SCAN+rVV10 and optB88-vdW. With shared crowding, 398 K. The precursor's carbon has no sink in the model's main runs, so any that stays shuts the face, and limits the growth by assumption. A lack of deposition by the precursor alone, or a window's upper end, is therefore no sign that it's stable. In the other limit, if its carbon can also become graphite with no barrier, which may be too easy, the precursor alone first goes on depositing at 500 °C in rev-vdW-DF2.", "rev-vdW-DF2": 323.0, "r²SCAN+rVV10": 323.0, "optB88-vdW": 323.0}, {"member": "Zr(N(CH3)2)3Cp", "note": "None up to 923 K in RPBE. Perhaps lower in rev-vdW-DF2. With shared crowding, 373 K. The precursor's carbon has no sink in the model's main runs, so any that stays shuts the face, and limits the growth by assumption. A lack of deposition by the precursor alone, or a window's upper end, is therefore no sign that it's stable. In the other limit, if its carbon can also become graphite with no barrier, which may be too easy, the precursor alone still stops up to 650 °C in rev-vdW-DF2. Other residues, or fragments that don't reach bare C, can still shut the face, so that is no sign of stability either.", "rev-vdW-DF2": 323.0, "r²SCAN+rVV10": 348.0, "optB88-vdW": 348.0}, {"member": "Zr(N(CH3)2)4", "note": "None up to 923 K in RPBE. Perhaps lower in rev-vdW-DF2, r²SCAN+rVV10 and optB88-vdW. Any metal from the precursor by itself grows at this compound face's rates, though it would soon cover the face, so such growth may be false. The precursor's carbon has no sink in the model's main runs, so any that stays shuts the face, and limits the growth by assumption. A lack of deposition by the precursor alone, or a window's upper end, is therefore no sign that it's stable. In the other limit, if its carbon can also become graphite with no barrier, which may be too easy, the precursor alone first goes on depositing at 225 °C in rev-vdW-DF2. Near or below the simulated amounts of N*, DFT's layers rebuild the face or react, so their saturation is unsure, and a real face may go on reacting.", "rev-vdW-DF2": 323.0, "r²SCAN+rVV10": 323.0, "optB88-vdW": 323.0}, {"member": "ZrCp2Cl2", "note": "None up to 923 K in RPBE. Perhaps lower in rev-vdW-DF2, r²SCAN+rVV10 and optB88-vdW. The precursor's carbon has no sink in the model's main runs, so any that stays shuts the face, and limits the growth by assumption. A lack of deposition by the precursor alone, or a window's upper end, is therefore no sign that it's stable. In the other limit, if its carbon can also become graphite with no barrier, which may be too easy, the precursor alone first goes on depositing at 400 °C in rev-vdW-DF2.", "rev-vdW-DF2": 323.0, "r²SCAN+rVV10": 323.0, "optB88-vdW": 323.0}, {"member": "ZrCpCl3", "note": "None up to 923 K in RPBE. With shared crowding, 648 K. The precursor's carbon has no sink in the model's main runs, so any that stays shuts the face, and limits the growth by assumption. A lack of deposition by the precursor alone, or a window's upper end, is therefore no sign that it's stable. In the other limit, if its carbon can also become graphite with no barrier, which may be too easy, the precursor alone first goes on depositing at 450 °C in rev-vdW-DF2.", "rev-vdW-DF2": 623.0, "r²SCAN+rVV10": 673.0, "optB88-vdW": 623.0}], "agreement": {"all methods": {"on_each_member's_sign": {"agree": 6, "disagree": 0}, "on_each_pair's_order": {"agree": 5, "disagree": 0, "too_close_to_tell": 10}}, "r²SCAN+rVV10 against rev-vdW-DF2": {"on_each_member's_sign": {"agree": 6, "disagree": 0}, "on_each_pair's_order": {"agree": 5, "disagree": 0, "too_close_to_tell": 10}, "mean_difference": 12.5, "mean_absolute_difference_as_percent_of_the_mean_size": 3.4, "mean_absolute_difference_in_changes_between_members_as_percent_of_their_mean_size": 21.7}, "optB88-vdW against rev-vdW-DF2": {"on_each_member's_sign": {"agree": 6, "disagree": 0}, "on_each_pair's_order": {"agree": 5, "disagree": 0, "too_close_to_tell": 10}, "mean_difference": 4.17, "mean_absolute_difference_as_percent_of_the_mean_size": 1.1, "mean_absolute_difference_in_changes_between_members_as_percent_of_their_mean_size": 8.3}}}, {"quantity": "the lowest temperature at which the precursor by itself goes on depositing if its carbon can also become graphite with no barrier, in K", "methods_and_checks": ["Our own mean-field simulations of thermal ALD on one face of the film, every 25 °C from 50 to 650 °C, with rate constants from plane-wave DFT: rev-vdW-DF2's structures and vibrations, and each functional's single points. The model has only the film's own surface and buries free carbon only where a quantity says so, so it can miss the decomposition that ends a real window. It assumes that by-products never return, so that an uphill cycle can run, that a dose of Si or B limits itself, and that just one layer of a compound film can react in a cycle, and mixes freely. It also assumes that H and a co-reactant's own species don't crowd the precursor's, though in DFT's layers they do. Many windows rest on that, so a note gives rev-vdW-DF2's value with shared crowding where it differs. Each cycle has its own list of steps, whose choice can change a carbon-bearing precursor's growth hundreds of times, and decide whether there is any. A full layer can jam, since a step's products need their whole size in it, which can give a false lack of growth. Growth can be very sensitive to those sizes: making one residue 7% smaller cut one cycle's a hundredfold, and giving fragments that differ only in H their own sizes, in place of one, moved some onsets by over 200 K, in several functionals alike. Growth counts as the film's where it's near its composition, the precursor doesn't go on depositing with its residues, and no one foreign solid stays favoured, with over one atom a nm² of its foreign elements on the face, through all the doses (in unlimited growth, the precursor's) of the last cycle, or of most of the last ones where they swing. One usually is after some dose, so a real film may be impure. Growth doesn't count as self-limited where a longer dose of the precursor, or of a co-reactant with Al or Zn, was found to raise the deposit steeply, to several layers. All four functionals put every checked deposition from a halide, a carbonyl or RuO4 too far uphill, by about half of its enthalpy's mean size, so a lack of growth, or etching, may be false even where they agree. This model missed our pass mark against published processes (70% of each outcome right, and temperatures within 50 K, better than guessing their median and 75% in order). So did an earlier version, whose cases guided its changes. It ran at its own doses, on flat faces, and is fitted to no case, but wasn't built blind to any. Growth counted, self-limited or not, at any temperature that the paper tried, unless one foreign solid stayed favoured. The figures are rev-vdW-DF2's. Its new cases are too few for a pass. Of 6 processes that grew the metal, it grew it in 3, but all of those are just old cases with one more dose. In 6 that grew an oxide or a nitride, it grew no metal, but nothing else either. For 7 precursors, its temperatures of decomposition were a mean 219 K from the published ones (42% of the absolute temperature; +162 K with its sign), or 120 K (23%; +40 K) if their carbon can become graphite, against 85 K for guessing their median. Many of the published ones are only upper bounds, and one is disputed. On the old cases, which are no test of the changes, it grew the metal in 19 of the 24 that did (RPBE in 4, and rev-vdW-DF2 in 2 if every adsorbate crowds every other), and wrongly in 3 of the 11 that didn't. It was off by 78 K (16%; +58 K) in 18 lowest reported temperatures of growth, against 47 K for guessing, and by 267 K (50%; +255 K) in 8 of decomposition, or 126 K (24%; +37 K) with graphite, against 86 K. Temperatures outside 50 to 650 °C count as those ends, and without graphite 9 of the 15 precursors didn't decompose below 650 °C. Most of the processes that grew the metal burn the ligands of Ru, Rh or Ir, and none confirms the model's growth from a chloride, or of a silicide or an aluminide. The model also missed our pass mark on published processes for Co, Cu, Ni, Pt, W and four nitrides, with no silicide or aluminide among them. They were listed beforehand, but the model was then changed after runs on closely related cycles, and a few weren't calculated. In rev-vdW-DF2 it grew the metal in 13 of 15 that did (7 if every adsorbate crowds every other, and 4 in RPBE), though two of those were only a Cu precursor's own decomposition. The count stayed at 13 until more of nitrogen's steps were added, which made it 14, but that came after these results had been seen, so the gain is no test. It grew the metal in just 2 of 12 more that had been set aside as poorer tests. It grew a conducting nitride in 2 of 10 that did, and only from 450 °C. Of 28 that gave an oxide, another nitride or nothing, it wrongly grew the conductor in 11 (4 with that crowding), and nothing in 14. With O₂ or O₃ as the only co-reactant, all 12 processes of Co, Cu, Ni and W really gave oxides, but it gave the metal in 7. It was off by a mean 122 K (23% of the absolute temperature; +89 K with its sign) in 11 lowest reported temperatures of growth, most of all on the nitrides, against 79 K for guessing their median. In 11 temperatures of decomposition, many only bounds and none on Cu or Ni, it was off by 264 K (51%; +264 K), or 135 K (26%; +84 K) with graphite, against 66 K. Those figures count as 650 °C the 2 that didn't grow below that, and the 7 that didn't decompose (1 with graphite)."], "members": [{"member": "Zr(CH3)2Cp2", "note": "No temperature can be given in RPBE. The precursor's carbon has no sink in the model's main runs, so any that stays shuts the face, and limits the growth by assumption. A lack of deposition by the precursor alone, or a window's upper end, is therefore no sign that it's stable. In the other limit, if its carbon can also become graphite with no barrier, which may be too easy, the precursor alone first goes on depositing at 500 °C in rev-vdW-DF2.", "rev-vdW-DF2": 773.0, "r²SCAN+rVV10": 798.0, "optB88-vdW": 748.0}, {"member": "Zr(CH3O)(MeCp)2(CH3)", "note": "No temperature can be given in RPBE. With shared crowding, 798 K. The precursor's carbon has no sink in the model's main runs, so any that stays shuts the face, and limits the growth by assumption. A lack of deposition by the precursor alone, or a window's upper end, is therefore no sign that it's stable. In the other limit, if its carbon can also become graphite with no barrier, which may be too easy, the precursor alone first goes on depositing at 500 °C in rev-vdW-DF2.", "rev-vdW-DF2": 773.0, "r²SCAN+rVV10": 848.0, "optB88-vdW": 798.0}, {"member": "Zr(N(CH3)2)3Cp", "note": "No temperature can be given in rev-vdW-DF2 and RPBE. The precursor's carbon has no sink in the model's main runs, so any that stays shuts the face, and limits the growth by assumption. A lack of deposition by the precursor alone, or a window's upper end, is therefore no sign that it's stable. In the other limit, if its carbon can also become graphite with no barrier, which may be too easy, the precursor alone still stops up to 650 °C in rev-vdW-DF2. Other residues, or fragments that don't reach bare C, can still shut the face, so that is no sign of stability either.", "r²SCAN+rVV10": 823.0, "optB88-vdW": 748.0}, {"member": "Zr(N(CH3)2)4", "note": "No temperature can be given in RPBE. With shared crowding, 748 K. Any metal from the precursor by itself grows at this compound face's rates, though it would soon cover the face, so such growth may be false. The precursor's carbon has no sink in the model's main runs, so any that stays shuts the face, and limits the growth by assumption. A lack of deposition by the precursor alone, or a window's upper end, is therefore no sign that it's stable. In the other limit, if its carbon can also become graphite with no barrier, which may be too easy, the precursor alone first goes on depositing at 225 °C in rev-vdW-DF2. Near or below the simulated amounts of N*, DFT's layers rebuild the face or react, so their saturation is unsure, and a real face may go on reacting.", "rev-vdW-DF2": 498.0, "r²SCAN+rVV10": 548.0, "optB88-vdW": 498.0}, {"member": "ZrCp2Cl2", "note": "No temperature can be given in RPBE. The precursor's carbon has no sink in the model's main runs, so any that stays shuts the face, and limits the growth by assumption. A lack of deposition by the precursor alone, or a window's upper end, is therefore no sign that it's stable. In the other limit, if its carbon can also become graphite with no barrier, which may be too easy, the precursor alone first goes on depositing at 400 °C in rev-vdW-DF2.", "rev-vdW-DF2": 673.0, "r²SCAN+rVV10": 723.0, "optB88-vdW": 673.0}, {"member": "ZrCpCl3", "note": "No temperature can be given in RPBE. With shared crowding, 748 K. The precursor's carbon has no sink in the model's main runs, so any that stays shuts the face, and limits the growth by assumption. A lack of deposition by the precursor alone, or a window's upper end, is therefore no sign that it's stable. In the other limit, if its carbon can also become graphite with no barrier, which may be too easy, the precursor alone first goes on depositing at 450 °C in rev-vdW-DF2.", "rev-vdW-DF2": 723.0, "r²SCAN+rVV10": 773.0, "optB88-vdW": 698.0}], "agreement": {"all methods": {"on_each_member's_sign": {"agree": 6, "disagree": 0}, "on_each_pair's_order": {"agree": 10, "disagree": 0, "too_close_to_tell": 5}}, "optB88-vdW against r²SCAN+rVV10": {"on_each_member's_sign": {"agree": 6, "disagree": 0}, "on_each_pair's_order": {"agree": 11, "disagree": 0, "too_close_to_tell": 4}, "mean_difference": -58.3, "mean_absolute_difference_as_percent_of_the_mean_size": 7.8, "mean_absolute_difference_in_changes_between_members_as_percent_of_their_mean_size": 11.0}, "rev-vdW-DF2 against r²SCAN+rVV10": {"on_each_member's_sign": {"agree": 5, "disagree": 0}, "on_each_pair's_order": {"agree": 8, "disagree": 0, "too_close_to_tell": 2}, "mean_absolute_difference_as_percent_of_the_mean_size": 6.8, "mean_absolute_difference_in_changes_between_members_as_percent_of_their_mean_size": 14.8}}}, {"quantity": "the width of the film's window of self-limited growth up to 400 °C, in K (25 for each temperature in it)", "methods_and_checks": ["Our own mean-field simulations of thermal ALD on one face of the film, every 25 °C from 50 to 650 °C, with rate constants from plane-wave DFT: rev-vdW-DF2's structures and vibrations, and each functional's single points. The model has only the film's own surface and buries free carbon only where a quantity says so, so it can miss the decomposition that ends a real window. It assumes that by-products never return, so that an uphill cycle can run, that a dose of Si or B limits itself, and that just one layer of a compound film can react in a cycle, and mixes freely. It also assumes that H and a co-reactant's own species don't crowd the precursor's, though in DFT's layers they do. Many windows rest on that, so a note gives rev-vdW-DF2's value with shared crowding where it differs. Each cycle has its own list of steps, whose choice can change a carbon-bearing precursor's growth hundreds of times, and decide whether there is any. A full layer can jam, since a step's products need their whole size in it, which can give a false lack of growth. Growth can be very sensitive to those sizes: making one residue 7% smaller cut one cycle's a hundredfold, and giving fragments that differ only in H their own sizes, in place of one, moved some onsets by over 200 K, in several functionals alike. Growth counts as the film's where it's near its composition, the precursor doesn't go on depositing with its residues, and no one foreign solid stays favoured, with over one atom a nm² of its foreign elements on the face, through all the doses (in unlimited growth, the precursor's) of the last cycle, or of most of the last ones where they swing. One usually is after some dose, so a real film may be impure. Growth doesn't count as self-limited where a longer dose of the precursor, or of a co-reactant with Al or Zn, was found to raise the deposit steeply, to several layers. All four functionals put every checked deposition from a halide, a carbonyl or RuO4 too far uphill, by about half of its enthalpy's mean size, so a lack of growth, or etching, may be false even where they agree. This model missed our pass mark against published processes (70% of each outcome right, and temperatures within 50 K, better than guessing their median and 75% in order). So did an earlier version, whose cases guided its changes. It ran at its own doses, on flat faces, and is fitted to no case, but wasn't built blind to any. Growth counted, self-limited or not, at any temperature that the paper tried, unless one foreign solid stayed favoured. The figures are rev-vdW-DF2's. Its new cases are too few for a pass. Of 6 processes that grew the metal, it grew it in 3, but all of those are just old cases with one more dose. In 6 that grew an oxide or a nitride, it grew no metal, but nothing else either. For 7 precursors, its temperatures of decomposition were a mean 219 K from the published ones (42% of the absolute temperature; +162 K with its sign), or 120 K (23%; +40 K) if their carbon can become graphite, against 85 K for guessing their median. Many of the published ones are only upper bounds, and one is disputed. On the old cases, which are no test of the changes, it grew the metal in 19 of the 24 that did (RPBE in 4, and rev-vdW-DF2 in 2 if every adsorbate crowds every other), and wrongly in 3 of the 11 that didn't. It was off by 78 K (16%; +58 K) in 18 lowest reported temperatures of growth, against 47 K for guessing, and by 267 K (50%; +255 K) in 8 of decomposition, or 126 K (24%; +37 K) with graphite, against 86 K. Temperatures outside 50 to 650 °C count as those ends, and without graphite 9 of the 15 precursors didn't decompose below 650 °C. Most of the processes that grew the metal burn the ligands of Ru, Rh or Ir, and none confirms the model's growth from a chloride, or of a silicide or an aluminide. The model also missed our pass mark on published processes for Co, Cu, Ni, Pt, W and four nitrides, with no silicide or aluminide among them. They were listed beforehand, but the model was then changed after runs on closely related cycles, and a few weren't calculated. In rev-vdW-DF2 it grew the metal in 13 of 15 that did (7 if every adsorbate crowds every other, and 4 in RPBE), though two of those were only a Cu precursor's own decomposition. The count stayed at 13 until more of nitrogen's steps were added, which made it 14, but that came after these results had been seen, so the gain is no test. It grew the metal in just 2 of 12 more that had been set aside as poorer tests. It grew a conducting nitride in 2 of 10 that did, and only from 450 °C. Of 28 that gave an oxide, another nitride or nothing, it wrongly grew the conductor in 11 (4 with that crowding), and nothing in 14. With O₂ or O₃ as the only co-reactant, all 12 processes of Co, Cu, Ni and W really gave oxides, but it gave the metal in 7. It was off by a mean 122 K (23% of the absolute temperature; +89 K with its sign) in 11 lowest reported temperatures of growth, most of all on the nitrides, against 79 K for guessing their median. In 11 temperatures of decomposition, many only bounds and none on Cu or Ni, it was off by 264 K (51%; +264 K), or 135 K (26%; +84 K) with graphite, against 66 K. Those figures count as 650 °C the 2 that didn't grow below that, and the 7 that didn't decompose (1 with graphite)."], "members": [{"member": "Zr(CH3)2Cp2", "note": "The precursor's carbon has no sink in the model's main runs, so any that stays shuts the face, and limits the growth by assumption. A lack of deposition by the precursor alone, or a window's upper end, is therefore no sign that it's stable. In the other limit, if its carbon can also become graphite with no barrier, which may be too easy, the precursor alone first goes on depositing at 500 °C in rev-vdW-DF2.", "rev-vdW-DF2": 0.0, "r²SCAN+rVV10": 0.0, "optB88-vdW": 0.0, "RPBE": 0.0}, {"member": "Zr(CH3O)(MeCp)2(CH3)", "note": "The precursor's carbon has no sink in the model's main runs, so any that stays shuts the face, and limits the growth by assumption. A lack of deposition by the precursor alone, or a window's upper end, is therefore no sign that it's stable. In the other limit, if its carbon can also become graphite with no barrier, which may be too easy, the precursor alone first goes on depositing at 500 °C in rev-vdW-DF2.", "rev-vdW-DF2": 0.0, "r²SCAN+rVV10": 0.0, "optB88-vdW": 0.0, "RPBE": 0.0}, {"member": "Zr(N(CH3)2)3Cp", "note": "The precursor's carbon has no sink in the model's main runs, so any that stays shuts the face, and limits the growth by assumption. A lack of deposition by the precursor alone, or a window's upper end, is therefore no sign that it's stable. In the other limit, if its carbon can also become graphite with no barrier, which may be too easy, the precursor alone still stops up to 650 °C in rev-vdW-DF2. Other residues, or fragments that don't reach bare C, can still shut the face, so that is no sign of stability either.", "rev-vdW-DF2": 0.0, "r²SCAN+rVV10": 0.0, "optB88-vdW": 0.0, "RPBE": 0.0}, {"member": "Zr(N(CH3)2)4", "note": "Any metal from the precursor by itself grows at this compound face's rates, though it would soon cover the face, so such growth may be false. The precursor's carbon has no sink in the model's main runs, so any that stays shuts the face, and limits the growth by assumption. A lack of deposition by the precursor alone, or a window's upper end, is therefore no sign that it's stable. In the other limit, if its carbon can also become graphite with no barrier, which may be too easy, the precursor alone first goes on depositing at 225 °C in rev-vdW-DF2. Growth counts as self-limited at 325 to 375 °C in rev-vdW-DF2; 375 to 425 and 475 to 525 °C in r²SCAN+rVV10, though it's unlimited at a lower temperature. Only thresholds tell the two apart, so it may still rise in step with the dose. Near or below the simulated amounts of N*, DFT's layers rebuild the face or react, so their saturation is unsure, and a real face may go on reacting.", "rev-vdW-DF2": 0.0, "r²SCAN+rVV10": 0.0, "optB88-vdW": 0.0, "RPBE": 0.0}, {"member": "ZrBr4", "note": "With shared crowding, 0 K. ", "r²SCAN+rVV10": 0.0, "RPBE": 0.0}, {"member": "ZrCl4", "note": "Whether the film grows up to 400 °C in rev-vdW-DF2 is reversed if a metal atom can join or leave the film with one halogen, as at a kink.", "rev-vdW-DF2": 0.0, "r²SCAN+rVV10": 0.0, "RPBE": 0.0}, {"member": "ZrCp2Cl2", "note": "The precursor's carbon has no sink in the model's main runs, so any that stays shuts the face, and limits the growth by assumption. A lack of deposition by the precursor alone, or a window's upper end, is therefore no sign that it's stable. In the other limit, if its carbon can also become graphite with no barrier, which may be too easy, the precursor alone first goes on depositing at 400 °C in rev-vdW-DF2.", "rev-vdW-DF2": 0.0, "r²SCAN+rVV10": 0.0, "optB88-vdW": 0.0, "RPBE": 0.0}, {"member": "ZrCpCl3", "note": "The precursor's carbon has no sink in the model's main runs, so any that stays shuts the face, and limits the growth by assumption. A lack of deposition by the precursor alone, or a window's upper end, is therefore no sign that it's stable. In the other limit, if its carbon can also become graphite with no barrier, which may be too easy, the precursor alone first goes on depositing at 450 °C in rev-vdW-DF2.", "rev-vdW-DF2": 0.0, "r²SCAN+rVV10": 0.0, "optB88-vdW": 0.0, "RPBE": 0.0}, {"member": "ZrF4", "note": "With shared crowding, 0 K. In rev-vdW-DF2 ZrF4's dose is over 10,000 times its vapour pressure at 50 to 225 °C, so it would probably just condense there. The model doesn't let it, so any growth there may be false.", "RPBE": 0.0}, {"member": "ZrI4", "note": "With shared crowding, 25 K. ", "r²SCAN+rVV10": 0.0, "RPBE": 0.0}]}]}